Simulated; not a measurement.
{"title": "Diffusion of Mg through Ta₂AlC, as an interstitial", "series": ["Guests in Ta₂AlC, between the sites", "Mg in conducting carbides, between the sites"], "method": "Plane-wave PAW DFT in our DFT code, in a neutral periodic cell of the ideal crystal, of fixed size, at 0 K, with no zero-point energy or spin–orbit coupling. The learned potential PET-OMat-S 1.0 proposed starting structures, and gives none of the values. r²SCAN relaxed them with quicker settings: a 2×2×2 k-mesh, a smearing of 0.2 eV, coarser grids, larger cores for a host's late metals, and plane waves that fade out around 390 eV. r²SCAN's energies are single points at those structures, on a 6×6×5 mesh (interpolated from a coarser one) with that cutoff at 390 eV and a search for lower electronic and magnetic states, and are extrapolated from a smearing of 0.1 eV to none. PBEsol, RPBE and optB86b-vdW gave single points on the coarse mesh, with spin only where r²SCAN has moments and with those structures stretched to each one's own lattice, and take r²SCAN's correction for the mesh. Tantalum has 13 valence electrons.", "search": "The potential found 23 forms and tried 98 paths between them. r²SCAN then made 32 relaxations, screened the saddles that could matter by single points, and made 27 climbing-image elastic bands, from bent starts. No saddle's vibrations were calculated. The search lets the guest push out a host atom that stays near, but adds no other defect to the ideal crystal. This is diffusion through the perfect lattice, while in a real film grain boundaries are often much faster.", "definitions": "The migration barrier is the highest saddle of the lowest path found on which the guest can travel without end, over the defect's lowest form. The highest saddle over the guest's own element is the solution energy plus the barrier. The guest comes from hexagonal close-packed Mg. The host's formation energy takes its carbon from diamond. A relaxation volume is by how much the defect would swell the crystal at a fixed shape (which the bulk modulus also assumes), and directions are on the conventional cell's three axes.", "known_errors": "Interstitials' barriers in compounds haven't been checked against measurements. In tests, a final mesh 1.6 times as dense moved 9 barriers by 0.01 eV on average (0.4% of their size, and 0.03 eV at most), and 21 vacancies' formation energies by 0.03 eV on average (1.4% of their size, and 0.13 eV at most). Cells of twice the size moved 14 barriers by 0.09 eV on average (3.0% of their size, and 0.39 eV at most), and 12 vacancies' formation energies by 0.07 eV on average (2.3% of their size, and 0.29 eV at most). VASP in our DFT code's place moved 7 barriers by 0.01 eV on average (0.3% of their size, and 0.02 eV at most), and 4 vacancies' formation energies by 0.01 eV on average (0.3% of their size, and 0.02 eV at most). The search can miss a lower path or form. Of 53 routes that a test searched again, twice as hard and with other potentials, 4 ended with a saddle or a resting form over 0.1 eV lower, and 2 with one that much higher, by up to 23% of the barrier. ", "host": {"name": "Ta₂AlC", "structure": "layered MAX phase", "space_group": "P6_3/mmc (194)", "r²SCAN lattice constants, Å": [3.076, 3.076, 13.93], "r²SCAN bulk modulus, GPa": 205, "supercell": "128 sites, at least 12.3 Å from their images", "formation energy, eV per atom": {"r²SCAN": -0.62, "PBEsol": -0.58, "RPBE": -0.56, "optB86b-vdW": -0.57}}, "values": {"migration barrier, eV": {"r²SCAN": 0.5, "PBEsol": 0.43, "RPBE": 0.48, "optB86b-vdW": 0.44}, "solution energy, eV": {"r²SCAN": 2.99, "PBEsol": 2.97, "RPBE": 2.94, "optB86b-vdW": 2.89}, "highest saddle over the guest's own element, eV": {"r²SCAN": 3.49, "PBEsol": 3.41, "RPBE": 3.42, "optB86b-vdW": 3.34}, "directions": "That barrier is for travel within the (0 0 1) plane or any equivalent.", "migration barrier in all three dimensions (an upper bound), eV": {"r²SCAN": 8.68, "PBEsol": 8.77, "RPBE": 8.38, "optB86b-vdW": 8.46}, "agreement": "r²SCAN, PBEsol, RPBE and optB86b-vdW put the migration barrier from 0.43 to 0.50 eV, a spread of 14% of r²SCAN's value."}, "rates": {"about": "Each is log₁₀ of a rate in s⁻¹, as ν exp(−E/kT) with that functional's energy. ν is 2 THz, the frequency in a sine-shaped well of the limiting hop's r²SCAN height, length and mass. That leaves out the entropy and the number of equivalent hops, which can add two or more decades, and an error of 0.1 eV is 0.75 decades at 400 °C.", "one interstitial's passages over the highest saddle": {"100 °C": {"r²SCAN": 5.6, "PBEsol": 6.4, "RPBE": 5.9, "optB86b-vdW": 6.3}, "400 °C": {"r²SCAN": 8.6, "PBEsol": 9.0, "RPBE": 8.7, "optB86b-vdW": 9.0}, "800 °C": {"r²SCAN": 10.0, "PBEsol": 10.3, "RPBE": 10.1, "optB86b-vdW": 10.2}}}, "the lowest form, in r²SCAN": {"form": "The guest is on a site of Al, 0.02 Å from its centre. Empty or shared site: Al (3.1 Å from the guest). An atom of Al (2.8 Å from the guest) lies off the sites, 2.37 Å from an atom of Al. An atom of Al (4.7 Å from the guest) lies off the sites, 2.37 Å from an atom of Al.", "guest's nearest atoms' distances, Å": {"Al": [2.82, 2.87, 3.02, 3.06, 3.07, 3.11], "Ta": [2.89, 2.89, 2.9, 2.9, 2.92, 2.92]}, "guest's moment, μB": 0.0, "relaxation volume, Å³": 15.7, "atoms around the guest (x y z from it, Å)": "Al -1.92 -2.06 0.00; Al 1.38 2.51 0.00; Ta 1.57 -0.87 2.27; Ta 1.57 -0.87 -2.27; Ta -1.53 -0.83 -2.32; Ta -1.53 -0.83 2.32; Ta 0.00 1.80 2.30; Ta 0.01 1.80 -2.30; Al 1.63 -2.54 0.00; Al -1.49 2.67 0.00; Al 3.07 -0.01 0.00; Al -3.10 0.23 0.00"}, "the highest saddle, in r²SCAN": {"on a hop in which": "an atom of Al moves 2.9 Å, the guest moves 2.36 Å, an atom of Al moves 1.74 Å and an atom of Al moves 1.73 Å", "guest's nearest atoms' distances, Å": {"Al": [2.4, 2.41, 2.45], "Ta": [2.8, 2.8, 2.86, 2.86, 2.88, 2.88]}, "guest's moment, μB": 0.0, "relaxation volume, Å³": 15.3, "atoms around the guest (x y z from it, Å)": "Al -0.53 2.34 0.00; Al 2.20 -0.99 0.00; Al -1.69 -1.78 0.00; Ta -1.48 0.83 -2.23; Ta -1.48 0.83 2.23; Ta 1.62 0.82 -2.21; Ta 1.62 0.82 2.21; Ta 0.10 -1.85 -2.20; Ta 0.10 -1.85 2.20; C 0.08 -0.08 -3.48; C 0.08 -0.08 3.48"}, "path": {"about": "Energies here are r²SCAN's with the quicker settings, over form A, which is the lowest with the final ones. These hops can be repeated without end, and each round advances the guest by 2.66 Å along [2 1 0] on average.", "forms": {"A": {"energy, eV": 0.0, "form": "The guest is on a site of Al, 0.02 Å from its centre. Empty or shared site: Al (3.1 Å from the guest). An atom of Al (2.8 Å from the guest) lies off the sites, 2.37 Å from an atom of Al. An atom of Al (4.7 Å from the guest) lies off the sites, 2.37 Å from an atom of Al."}, "B": {"energy, eV": 0.19, "form": "The guest is on a site of Al, 0.64 Å from its centre. An atom of Al lies off the sites, 2.35 Å from the guest."}, "C": {"energy, eV": 0.05, "form": "The guest is on a site of Al, 0.08 Å from its centre. An atom of Al (3.6 Å from the guest) lies off the sites, 2.35 Å from an atom of Al."}}, "hops": [{"from": "B", "to": "C", "in which": "an atom of Al moves 2.9 Å, the guest moves 2.36 Å, an atom of Al moves 1.74 Å and an atom of Al moves 1.73 Å", "top, eV": 0.47}, {"from": "C", "to": "B", "in which": "an atom of Al moves 1.77 Å and an atom of Al moves 1.54 Å", "top, eV": 0.32}]}, "run_times": ["r²SCAN relaxation of the perfect supercell, in our DFT code (128 atoms): 80 s on 16 vCPUs (AMD EPYC).", "r²SCAN single points at the full cutoff, on the fine mesh with a search for lower electronic states, and on the coarse mesh, in our DFT code (128 atoms): 468 s on 32 vCPUs (AMD EPYC).", "single points in PBEsol, RPBE, optB86b-vdW, in our DFT code (128 atoms): 204 s on 8 vCPUs (AMD EPYC).", "relaxations of a reference crystal or molecule in each functional, in our DFT code, 10 runs (1 to 8 atoms): 4 to 43 s each on 8 vCPUs (AMD EPYC, Intel Xeon).", "a search for forms and paths with the learned potential PET-OMat-S 1.0, which only proposes structures, 2 runs (129 atoms): 1,125 to 1,211 s each on 8 vCPUs (Intel Xeon).", "a stretch of the search for the lowest path, which is many r²SCAN relaxations and elastic bands, in our DFT code (129 atoms): 1,173 s on one H100.", "r²SCAN single points at the full cutoff, on the fine mesh with a search for lower electronic states, and on the coarse mesh, in our DFT code, 6 runs (129 atoms): 35 to 45 s each on one H100.", "single points in PBEsol, RPBE, optB86b-vdW, in our DFT code (129 atoms): 33 s on one H100."]}